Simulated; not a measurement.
{"property": "local vibrational modes of a defect", "host": "rock-salt MgO", "formula": "MgO", "defect": "N on a site of O paired with Na on a site of Mg", "symbol": "N_O–Na_Mg", "charge": "+4", "space_group_of_the_host": "Fm-3m", "series": ["Local modes of N on a site of O paired with another defect, in rock-salt MgO", "Local modes of N_O–Na_Mg in rock-salt MgO, by charge", "Local modes of N_O–Na_Mg(+4) across hosts"], "method": "Every value is calculated by DFT, and not measured, in the plane-wave PAW program VASP 6.6.1, and is in the meta-GGA r²SCAN unless it's under another method's name. The cell has 78 sites, on the lattice of r²SCAN in our DFT code, with one mean-value k-point, a cutoff of 500 eV and the PAW files Mg, N_GW_new, Na_pv and O_GW_new. Its charge has a uniform background, and its forces no correction for that. Each run began with a rough one in PBEsol, from neutral atoms, whose mismatch in charge can set off a BRMIX warning there. The form and spin that it starts from were the lowest at this charge in HSE06, in a search of many sites, shapes and spins in our DFT code, on an earlier build, in which this charge is stable for some Fermi levels. That leaves out states whose carrier spreads into the host's bands. Such a search misses a lower form in about 4% of cases. r²SCAN relaxed that start, and moved each light atom (N#1 and Na#2) by ±0.02 Å along three axes. The other force constants began as the perfect supercell's in r²SCAN, with guessed springs for new bonds. Those that a local mode needs were then calculated, by further moves along it, until at least 95% of it lay along calculated moves. That analysis is by our own code. To compare methods, the screened hybrid HSE06 and the GGAs PBEsol and RPBE were each set to relax the defect in that cell, and to move it there along the highest of those modes, up to three (only the highest of a degenerate set), allowing for a small change in their shape. All keep that one lattice. Each method's own would change its values. There is no dispersion term, spin–orbit coupling, temperature or zero-point expansion of the lattice.", "lab_check": "For modes of heavier atoms, r²SCAN passed a check against 45 measured lines in semiconductors, with none in an oxide. It found no mode for one. Its harmonic values of the rest were 2.0% off on average and 9% at worst, and its changes between defects in one host were 8% off, with the right sign in 269 of the 270 that were over 3%. HSE06 was about 2% off, and PBEsol and RPBE 3 to 4% too low. Over both H and heavier atoms, 45 isotope shifts were 4.6% off. Most of the measured lines were read in abstracts, reviews and tables, and no mode in a gap of the host's bands was among them.", "known_error": "In 95 defects in oxides, nitrides and other crystals with wide gaps, a cell of about twice this size changed local modes by 0.5% on average and 2.6% at most, but for one that relaxed otherwise. A 2×2×2 k-mesh changed those of about 120 defects by 0.2% on average and 3% at most. Harder PAW files at 950 eV changed 115 defects' modes by 0.5% on average and 7% at most. Moving every atom changed three defects' by at most 0.2%. A mode near a band's edge can count as local in one cell and not in another, and one can be missed if it's weakly localised, above all in a gap, or if it lies mostly on a displaced neighbour. Under 1,000 cm⁻¹ HSE06's values, which come from its forces, are now and then rough. ", "definitions": "A local mode here lies outside the perfect crystal's phonon bands (over 1% above their top, or in a gap and 2.5% clear of them), and has at least 30% of its kinetic energy on the light atoms and their neighbours. The defect's other atoms may have modes of their own, which are given apart, and only where they were calculated and lie over 2% above the bands. The point group is that of the atoms within about 3 Å of the defect, to 0.05 Å. Modes that it makes degenerate are given as one, at their mean, since the cell's shape and its k-points can split them, and can lower the point group too. Wavenumbers are harmonic unless they're called anharmonic, and are for each element's commonest isotope. Whether a mode shows in infrared absorption or Raman scattering isn't calculated. A light atom's force constants and own wavenumbers are with every other atom held, along its three principal axes, and aren't lines of a spectrum. Its quartiles are those of the wavenumbers among which its kinetic energy along that axis is shared once all atoms move. Inside the host's bands these are rough, since they rest mostly on the perfect crystal's force constants, and are no sharp lines. A small v is a vacancy.", "notes": ["In the search this charge was not stable in r²SCAN, so it may not occur in equilibrium."], "structure_in_r²SCAN": {"shape": "One N lies between the sites, with 3 O at 1.43 to 1.46 Å, 3 Mg at 2.16 to 2.23 Å and 1 Na at 2.17 Å. One Na lies on a 6-fold site of Mg, with 5 O at 2.09 to 2.23 Å and 1 N at 2.17 Å. A 6-fold site of O is empty, 1.83 Å from the N and 2.24 Å from the Na. Those two atoms are 2.17 Å apart.", "point_group": "Cs", "atoms_Å": {"N#1": "0.000 0.000 0.000", "Na#2": "-1.257 -1.249 1.257", "O#3": "-0.839 -0.757 -0.876", "O#4": "-0.835 0.880 0.758", "O#5": "0.796 0.866 -0.873", "O#6": "-1.104 -1.079 3.339", "O#7": "-1.102 -3.333 1.087", "O#8": "-3.352 -1.066 1.084", "Mg#9": "1.163 -1.283 -1.285", "Mg#10": "1.153 1.273 1.304", "Mg#11": "-1.363 1.236 -1.255"}, "largest_force_left_eV/Å": 0.008}, "electrons_in_r²SCAN": {"net_spin_μB": 0, "least_gap_within_one_spin_at_the_k_point_eV": 4.34, "energies_of_other_net_spins_above_it_unrelaxed_eV": {"2 μB": 4.32}}, "top_of_the_host's_phonon_bands_in_r²SCAN": "703 cm⁻¹, from the force constants of a perfect cell of 160 sites. Those lack the long-range field of the longest longitudinal optical waves, which may lie higher, or in a gap. Without that field a gap among the optical bands can also close, and a mode in it then isn't listed.", "local_modes": [{"r²SCAN_wavenumber_cm⁻¹": 956, "degeneracy": 1, "lies": "36% above the host's phonon bands", "shares_of_its_kinetic_energy": {"N#1": 0.69, "O#3": 0.11, "O#4": 0.11, "O#5": 0.07}, "moves_for_a_longest_of_1": {"N#1": "0.65 -0.53 0.54", "O#3": "-0.27 0.00 -0.26", "O#4": "-0.26 0.26 0.00", "O#5": "-0.01 0.22 -0.22", "Mg#11": "-0.04 0.04 -0.04"}, "changes_of_bonds_with_those_moves": {"N#1–O#3": 0.75, "N#1–O#4": 0.74, "N#1–O#5": 0.54, "N#1–Mg#9": -0.38, "N#1–Mg#10": -0.4, "N#1–Na#2": -0.26, "N#1–Mg#11": 1.07, "Na#2–O#4": 0.19, "Na#2–O#3": 0.19}, "direction_of_N#1's_move": "5° from a ⟨111⟩ direction", "isotopes_in_r²SCAN": [{"change": "¹⁵N in place of ¹⁴N at N#1", "wavenumber_cm⁻¹": 934, "shift_cm⁻¹": -22.1}], "by_method_cm⁻¹": {"r²SCAN": 956, "HSE06": 1010, "PBEsol": 946, "RPBE": 922}, "methods'_range_as_%_of_their_mean": 9.1}, {"r²SCAN_wavenumber_cm⁻¹": 797, "degeneracy": 1, "lies": "13% above the host's phonon bands", "shares_of_its_kinetic_energy": {"N#1": 0.57, "O#3": 0.1, "O#4": 0.1, "O#5": 0.04, "Mg#10": 0.03, "Mg#9": 0.03, "Mg#11": 0.02}, "moves_for_a_longest_of_1": {"N#1": "0.00 0.71 0.70", "Na#2": "0.00 0.05 0.05", "O#3": "-0.16 -0.11 -0.33", "O#4": "0.16 -0.34 -0.10", "O#5": "0.00 -0.17 -0.17", "O#8": "-0.01 -0.05 -0.04", "Mg#9": "0.16 -0.07 -0.04", "Mg#10": "-0.16 -0.04 -0.08", "Mg#11": "0.00 0.10 0.10"}, "changes_of_bonds_with_those_moves": {"N#1–O#3": 1.16, "N#1–O#4": -1.16, "N#1–Mg#9": 0.99, "N#1–Mg#10": -1.0, "Na#2–O#4": -0.31, "Na#2–O#3": 0.3}, "direction_of_N#1's_move": "0° from a ⟨110⟩ direction", "isotopes_in_r²SCAN": [{"change": "¹⁵N in place of ¹⁴N at N#1", "wavenumber_cm⁻¹": 782, "shift_cm⁻¹": -14.9}], "by_method_cm⁻¹": {"r²SCAN": 797, "HSE06": 899, "PBEsol": 790, "RPBE": 760}, "methods'_range_as_%_of_their_mean": 17.1}, {"r²SCAN_wavenumber_cm⁻¹": 779, "degeneracy": 1, "lies": "11% above the host's phonon bands", "shares_of_its_kinetic_energy": {"N#1": 0.54, "O#3": 0.08, "O#4": 0.08, "O#5": 0.08, "Mg#9": 0.02, "Mg#10": 0.02}, "moves_for_a_longest_of_1": {"N#1": "-0.75 -0.46 0.48", "Na#2": "0.06 0.08 -0.08", "O#3": "0.33 0.08 -0.13", "O#4": "0.33 0.13 -0.07", "O#5": "0.03 0.24 -0.25", "O#6": "0.00 -0.03 0.07", "O#7": "0.01 -0.07 0.03", "O#8": "-0.09 -0.03 0.03", "Mg#9": "-0.04 -0.14 -0.01", "Mg#10": "-0.05 0.01 0.14", "Mg#11": "-0.12 -0.05 0.06"}, "changes_of_bonds_with_those_moves": {"N#1–O#3": -0.55, "N#1–O#4": -0.56, "N#1–O#5": 1.27, "N#1–Mg#9": 0.48, "N#1–Mg#10": 0.45, "N#1–Na#2": -1.11, "Na#2–O#6": 0.14, "Na#2–O#7": 0.14, "Na#2–O#8": 0.14}, "direction_of_N#1's_move": "13° from a ⟨111⟩ direction", "isotopes_in_r²SCAN": [{"change": "¹⁵N in place of ¹⁴N at N#1", "wavenumber_cm⁻¹": 765, "shift_cm⁻¹": -13.9}], "by_method_cm⁻¹": {"r²SCAN": 779, "HSE06": 872, "PBEsol": 762, "RPBE": 750}, "methods'_range_as_%_of_their_mean": 15.4}], "light_atoms_in_r²SCAN": [{"atom": "N#1", "neighbours_Å": {"O#3": 1.43, "O#4": 1.431, "O#5": 1.465, "Mg#9": 2.156, "Mg#10": 2.157, "Na#2": 2.173, "Mg#11": 2.228}, "principal_axes": [{"axis": "-0.64 0.54 -0.55", "force_constant_eV/Å²": 35.0, "own_wavenumber_cm⁻¹": 824, "quartiles_cm⁻¹": [550, 960, 960]}, {"axis": "-0.03 0.70 0.72", "force_constant_eV/Å²": 21.8, "own_wavenumber_cm⁻¹": 651, "quartiles_cm⁻¹": [270, 800, 800]}, {"axis": "0.76 0.48 -0.43", "force_constant_eV/Å²": 20.5, "own_wavenumber_cm⁻¹": 630, "quartiles_cm⁻¹": [270, 780, 780]}]}, {"atom": "Na#2", "neighbours_Å": {"O#6": 2.095, "O#7": 2.096, "O#8": 2.11, "N#1": 2.173, "O#4": 2.228, "O#3": 2.229}, "principal_axes": [{"axis": "0.32 0.67 -0.67", "force_constant_eV/Å²": 14.8, "own_wavenumber_cm⁻¹": 419, "quartiles_cm⁻¹": [290, 400, 490]}, {"axis": "0.00 -0.71 -0.70", "force_constant_eV/Å²": 10.7, "own_wavenumber_cm⁻¹": 356, "quartiles_cm⁻¹": [240, 290, 420]}, {"axis": "0.95 -0.22 0.23", "force_constant_eV/Å²": 8.74, "own_wavenumber_cm⁻¹": 321, "quartiles_cm⁻¹": [220, 250, 350]}]}], "bonds_by_method_Å": {"mean from N#1 to O#3, O#4 and O#5": {"r²SCAN": 1.442, "HSE06": 1.416, "PBEsol": 1.438, "RPBE": 1.457}, "mean from Na#2 to O#6, O#7 and O#8": {"r²SCAN": 2.1, "HSE06": 2.104, "PBEsol": 2.098, "RPBE": 2.095}}, "host_crystal": {"primitive_cell_Å": ["2.1019 -2.1019 0.0000", "-2.1019 0.0000 -2.1019", "2.1019 2.1019 0.0000"], "supercell_matrices": {"78 sites": [[-1, 3, 1], [1, 3, 4], [4, 3, 2]]}}, "run_times": ["r²SCAN relaxation, force constants and local modes, in VASP, in the small cell (78 atoms): 3,189 s on 16 vCPUs (AMD EPYC).", "HSE06 relaxation and displacements, in VASP, in the small cell (78 atoms): 1,208 s on 32 vCPUs (AMD EPYC).", "PBEsol relaxation and displacements, in VASP, in the small cell (78 atoms): 224 s on 16 vCPUs (Intel Xeon).", "RPBE relaxation and displacements, in VASP, in the small cell (78 atoms): 297 s on 16 vCPUs (AMD EPYC).", "r²SCAN single point at another spin, in VASP, in the small cell (78 atoms): 142 s on 16 vCPUs (AMD EPYC)."]}